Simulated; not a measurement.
{"material": "P6₃/mmc PtSb(10-10) on Cmcm Al₂TiO₅(011)", "family": "metals on semiconductors and insulators", "design": {"substrate": "Al2TiO5", "film": "PtSb", "fit": 1}, "method": "One abrupt interface between two stoichiometric slabs in vacuum, at 0 K, with the film strained to the substrate. Indices are on the axes of each space group's standard setting. Each crystal was relaxed beforehand in r²SCAN+rVV10 in VASP. The learned potential PET-MAD ranked its faces and endings, and with D3 chose the arrangement, and but for magnetic metals and some other magnets set the film's thinning and inner displacements and each slab's far face, which DFT holds as they are. r²SCAN+rVV10 in our DFT code (PAW, 480 eV, dipole correction) relaxed up to 6 Å on each side of the interface, and the same atoms of each slab alone, for up to three pairs of endings. The values are those of the pair with the highest work of separation less the cost of its two cuts, which is the potential's less what the bare slabs gain in DFT. Band edges are those of the unstrained bulk crystals in HSE06, plus any spin–orbit shift from r²SCAN in VASP, lined up by the atoms' potentials in each slab's middle, and followed to the interface along any field there.", "check_against_measurements": {"summary": "The barriers were compared with published measurements on 249 pairs, whatever face was measured and with a pair's two barriers related by its measured gap, and were 0.45 eV off for electrons and 0.53 for holes (root mean square), with the largest misses on wide gaps. Their differences between two substrates under one metal beat predicting none, though for electrons only narrowly without the gaps of over 5 eV, but those between two metals on one substrate didn't: they were 0.44 eV off against 0.38, though 70% of those measured at 0.2 eV or more had the right sign. The works were compared with those of 62 pairs, mostly from liquid drops on ceramics or glass and then raised by 28% (the median by which the solid metals' calculated surface energies exceed their liquids' measured surface tensions), and were 0.76 J/m² too high on average, most of all on nitrides, SiC and diamond, and their differences were worse than predicting none (1.04 against 0.54 J/m²). The dipole is unchecked. Where two metals' barriers were calculated to differ by 0.65 eV or more, the measured difference was typically a third of that, so a ranking of metals is the calculation's, and may not hold in real contacts. The 25 electron barriers that were calculated at 0.6 eV or less, with 1.5 eV or more for holes, were 0.5 eV too low on average. About a fifth of the library was added after this comparison: most of its magnets, ordered alloys and semimetals, every crystal of over 24 atoms, and those with Pr, Nd or a noble gas. Eleven electron barriers with those metals, seven of them Cr's, were then 0.77 eV off, or 0.43 without Cr on BN, which was 2.2 eV too low. Three more were stopped unfinished.", "properties": {"electron barrier": {"bar": "missed, with an error in a change of substrate of 0.63 eV, against a bar of 0.40 and 1.31 for predicting no change", "least_change_taken_as_resolved": "0.65 eV"}, "hole barrier": {"bar": "missed, with an error in a change of substrate of 0.80 eV, against a bar of 0.40 and 1.71 for predicting no change", "least_change_taken_as_resolved": "0.8 eV"}}, "failed": {"a barrier's change between two metals on one substrate": "an error of 0.44 eV, against a bar of 0.40 and 0.38 for predicting no change", "work of separation": "an error in a change of 1.04 J/m², against a bar of 0.45 and 0.54 for predicting no change"}}, "known_limit": "Against measurements of liquid metals on crystals with a gap, this method's works of separation did worse than predicting no change. They are those of ideal, clean faces, and can be many times the measured ones, above all on diamond, SiC and nitrides. Our DFT code often warns that a k-mesh, which is shifted off Γ, lacks the crystal's symmetry. For 107 bulk crystals with that warning, the HSE06 gaps were within 0.1 eV of VASP's. Its effect on the slabs is untested.", "warnings": ["Nothing tests how far the two crystals would react in time, or whether this interface could be grown. Other faces, endings or oxygen contents can give very different values."], "caution": "Some of these results are doubtful; see the notes after them.", "substrate": {"formula": "Al2TiO5", "space_group": "Cmcm", "lattice_lengths_A": [3.59, 9.327, 9.641], "face": "(011)", "cells_in_the_ending": 1, "outer_planes_before_relaxing": "O, AlTiO at 0.6 Å, O₂ at 1.0 Å, Al at 1.4 Å (the cut goes through a plane of O₂, and leaves it partly filled, with O)", "on_the_relaxed_bare_face": "each element's outermost atom lies at a depth of 0.0 Å for O, 0.5 Å for Ti and 0.7 Å for Al", "hse06_gap_eV": 4.72, "r2scan_rvv10_gap_without_spin_orbit_coupling_eV": 3.43, "spin_orbit_coupling_included": false, "bare_ionisation_energy_eV": 7.75, "bare_electron_affinity_eV": 3.03}, "film": {"formula": "PtSb", "space_group": "P6_3/mmc", "lattice_lengths_A": [4.16, 4.16, 5.52], "face": "(10-10)", "cells_in_the_ending": 1, "outer_planes_before_relaxing": "Sb, Pt₂ at 1.2 Å, Sb at 2.4 Å", "on_the_relaxed_bare_face": "each element's outermost atom lies at a depth of 0.0 Å for Sb and 1.1 Å for Pt", "note": "The lattice lengths are the unstrained crystal's, and the bare levels the strained film's.", "bare_work_function_eV": 4.65}, "fit": "4 cells of PtSb(10-10) on 2 of Al₂TiO₅(011), with [1-21-3] along [100], in 96.3 Å² and 256 atoms; the film is strained by +4.4% and +0.4% in the plane and −2.4% along its normal", "values": {"electron_barrier_eV": 1.8, "hole_barrier_eV": 2.93, "work_of_separation_J_per_m2": 0.28, "shortest_distance_across_A": 3.03, "interface_dipole_eV": -0.18}, "standard_errors": {}, "definitions": {"electron_barrier_eV": "The substrate's conduction edge less the Fermi level.", "hole_barrier_eV": "The Fermi level less the substrate's valence edge.", "work_of_separation_J_per_m2": "The energy to part the interface into two relaxed slabs, with the film still strained.", "shortest_distance_across_A": "The shortest distance between an atom of the substrate and one of the film.", "interface_dipole_eV": "How far joining raises the film's levels against the substrate's, from where a common vacuum level puts them."}, "search": ["the learned potential PET-MAD, with D3's dispersion, relaxed 32 placings, and has a work of separation of 0.32 J/m² for this one", "Al₂TiO₅ ends, before relaxing and in one cell of its face, in O, AlTiO at 0.6 Å, O₂ at 1.0 Å, Al at 1.4 Å (the cut goes through a plane of O₂, and leaves it partly filled, with O)", "PtSb ends, before relaxing and in one cell of its face, in Sb, Pt₂ at 1.2 Å, Sb at 2.4 Å"], "other_endings": [], "bonding": "shortest distance across 3.03 Å (Sb–Ti, the film's atom first); contacts within 1.17 times their covalent radii and 0.7 Å of both atoms' shortest: Sb–Ti 1.0 per nm² at 3.03 Å", "structure": {"cell_A": [[-7.18, 0.0, 0.0], [-3.59, -13.414, 0.0], [0.0, 0.0, 48.0]], "symbols": "O Ti O Al O O Al O O Al O O Al O Ti O O Ti O Al O O Al O O Al O O Al O Ti O O Ti O Al O O Al O O Al O O Al O Ti O O Ti O Al O O Al O O Al O O Al O Ti O O Ti O Al O O Al O O Al O O Al O Ti O O Ti O Al O O Al O O Al O O Al O Ti O O Ti O Al O O Al O O Al O O Al O Ti O O Ti O Al O O Al O O Al O O Al O Ti O O Ti O Al O O Al O O Al O O Al O Ti O O Ti O Al O O Al O O Al O O Al O Ti O O Ti O Al O O Al O O Al O O Al O Ti O O Ti O Al O O Al O O Al O O Al O Ti O Sb Pt Pt Sb Sb Pt Pt Sb Sb Pt Pt Sb Sb Pt Pt Sb Sb Pt Pt Sb Sb Pt Pt Sb Sb Pt Pt Sb Sb Pt Pt Sb Sb Pt Pt Sb Sb Pt Pt Sb Sb Pt Pt Sb Sb Pt Pt Sb Sb Pt Pt Sb Sb Pt Pt Sb Sb Pt Pt Sb Sb Pt Pt Sb", "substrate_atoms": 192, "positions_from_the_learned_potential_A": [[-5.39, -9.37, 6.57], [-7.18, -8.76, 7.07], [-7.18, -7.0, 6.92], [-5.39, -11.18, 7.3], [-7.18, -10.96, 7.32], [-5.39, -12.98, 7.49], [-3.59, -5.58, 7.99], [-3.59, -3.71, 8.04], [-5.39, -5.37, 8.27], [-5.39, -3.44, 8.59], [-7.18, -8.9, 8.86], [-5.39, -11.03, 9.16], [-7.18, -10.8, 9.39], [-5.39, -1.74, 9.26], [-5.39, -13.3, 9.2], [-7.18, -6.23, 9.85], [-7.18, -12.75, 9.84], [-5.38, -5.73, 10.39], [-5.39, -3.9, 10.38], [-3.59, -8.19, 10.52], [-5.39, -7.82, 10.74], [-3.59, -10.0, 11.01], [-5.39, -2.21, 11.15], [-5.39, -0.31, 11.49], [-7.18, -2.04, 11.56], [-7.18, -0.08, 11.89], [-5.39, -5.74, 12.18], [-3.59, -7.94, 12.45], [-5.39, -7.56, 12.7], [-3.59, -11.87, 12.78], [-7.18, -10.04, 12.83], [-5.39, -3.01, 13.16], [-5.39, -9.52, 13.37], [-7.18, -2.49, 13.7], [-7.18, -0.66, 13.75], [-5.39, -4.96, 13.83], [-7.18, -4.59, 14.07], [-5.39, -6.79, 14.34], [-3.59, -12.45, 14.58], [-3.59, -10.48, 14.91], [-5.39, -12.22, 14.96], [-5.39, -10.25, 15.3], [-7.18, -2.5, 15.53], [-5.39, -4.69, 15.8], [-7.18, -4.32, 16.05], [-5.39, -8.63, 16.13], [-5.39, -6.8, 16.18], [-7.18, -13.18, 16.51], [-7.18, -6.27, 16.72], [-5.39, -12.66, 17.05], [-5.39, -10.83, 17.1], [-3.59, -1.72, 17.18], [-5.39, -1.35, 17.43], [-3.59, -3.54, 17.7], [-5.39, -9.21, 17.93], [-5.39, -7.24, 18.27], [-7.18, -8.97, 18.31], [-7.18, -7.01, 18.65], [-5.39, -12.67, 18.88], [-3.59, -1.45, 19.16], [-5.39, -1.08, 19.4], [-3.59, -5.39, 19.48], [-7.18, -3.55, 19.53], [-5.39, -9.94, 19.86], [-5.39, -3.03, 20.07], [-7.18, -9.42, 20.4], [-7.18, -7.58, 20.45], [-5.39, -11.89, 20.53], [-7.18, -11.52, 20.78], [-5.39, -0.31, 21.04], [-3.59, -5.97, 21.33], [-3.59, -4.01, 21.67], [-5.39, -5.74, 21.74], [-5.39, -3.84, 22.07], [-7.17, -9.45, 22.21], [-5.38, -11.65, 22.49], [-7.18, -11.26, 22.7], [-5.39, -2.15, 22.85], [-5.39, -0.32, 22.83], [-7.18, -6.71, 23.4], [-7.18, -13.24, 23.38], [-5.39, -6.16, 24.02], [-5.39, -4.3, 23.96], [-3.6, -8.65, 23.85], [-5.39, -8.41, 24.1], [-3.6, -10.57, 24.36], [-5.38, -2.62, 24.64], [-5.39, -0.7, 24.96], [-7.18, -2.36, 25.2], [-7.18, -0.48, 25.24], [-5.39, -6.43, 25.75], [-3.59, -8.49, 25.9], [-5.39, -8.25, 25.98], [-3.58, -12.5, 26.34], [-7.17, -10.71, 26.13], [-5.38, -10.13, 26.61], [-8.98, -9.37, 6.57], [-3.59, -8.76, 7.07], [-3.59, -7.0, 6.92], [-8.98, -11.18, 7.3], [-3.59, -10.96, 7.32], [-8.98, -12.98, 7.49], [-7.18, -5.58, 7.99], [-7.18, -3.71, 8.04], [-1.8, -5.37, 8.27], [-1.8, -3.44, 8.59], [-3.59, -8.9, 8.86], [-8.98, -11.03, 9.16], [-3.59, -10.8, 9.39], [-1.8, -1.74, 9.26], [-8.98, -13.3, 9.2], [-3.59, -6.23, 9.85], [-3.59, -12.75, 9.84], [-1.79, -5.73, 10.39], [-1.8, -3.9, 10.38], [-7.18, -8.19, 10.52], [-8.98, -7.82, 10.74], [-7.18, -10.0, 11.01], [-1.8, -2.21, 11.15], [-1.8, -0.31, 11.49], [-3.59, -2.04, 11.56], [-3.59, -0.08, 11.89], [-1.8, -5.74, 12.18], [-7.18, -7.94, 12.45], [-8.98, -7.56, 12.7], [-7.18, -11.87, 12.78], [-3.59, -10.04, 12.83], [-1.8, -3.01, 13.16], [-8.98, -9.52, 13.37], [-3.59, -2.49, 13.7], [-3.59, -0.66, 13.75], [-1.8, -4.96, 13.83], [-3.59, -4.59, 14.07], [-8.98, -6.79, 14.34], [-7.18, -12.45, 14.58], [-7.18, -10.48, 14.91], [-8.98, -12.22, 14.96], [-8.98, -10.25, 15.3], [-3.59, -2.5, 15.53], [-1.8, -4.69, 15.8], [-3.59, -4.32, 16.05], [-8.98, -8.63, 16.13], [-8.98, -6.8, 16.18], [-3.59, -13.18, 16.51], [-3.59, -6.27, 16.72], [-8.98, -12.66, 17.05], [-8.98, -10.83, 17.1], [-7.18, -1.72, 17.18], [-1.8, -1.35, 17.43], [-7.18, -3.54, 17.7], [-8.98, -9.21, 17.93], [-8.98, -7.24, 18.27], [-3.59, -8.97, 18.31], [-3.59, -7.01, 18.65], [-8.98, -12.67, 18.88], [-7.18, -1.45, 19.16], [-1.8, -1.08, 19.4], [-7.18, -5.39, 19.48], [-3.59, -3.55, 19.53], [-8.98, -9.94, 19.86], [-1.8, -3.03, 20.07], [-3.59, -9.42, 20.4], [-3.59, -7.58, 20.45], [-8.98, -11.89, 20.53], [-3.59, -11.52, 20.78], [-1.79, -0.31, 21.04], [-7.18, -5.97, 21.33], [-7.18, -4.01, 21.67], [-1.8, -5.74, 21.75], [-1.8, -3.84, 22.07], [-3.6, -9.45, 22.22], [-8.97, -11.64, 22.49], [-3.59, -11.26, 22.7], [-1.79, -2.15, 22.85], [-1.79, -0.33, 22.83], [-3.59, -6.71, 23.41], [-3.59, -13.24, 23.39], [-1.8, -6.16, 24.03], [-1.79, -4.31, 23.97], [-7.18, -8.65, 23.83], [-8.97, -8.41, 24.08], [-7.18, -10.54, 24.35], [-1.79, -2.62, 24.64], [-1.79, -0.69, 24.96], [-3.59, -2.36, 25.19], [-3.59, -0.49, 25.22], [-1.8, -6.46, 25.76], [-7.18, -8.5, 25.95], [-8.97, -8.27, 25.93], [-7.18, -12.48, 26.28], [-3.6, -10.72, 26.14], [-9.0, -10.1, 26.6], [-5.81, -4.4, 41.43], [-6.02, -6.89, 40.29], [-8.28, -5.26, 40.29], [-3.56, -6.08, 39.34], [-7.16, -6.08, 37.99], [-7.38, -8.59, 36.9], [-2.45, -6.91, 36.9], [-2.22, -4.4, 35.78], [-5.81, -4.4, 34.53], [-6.04, -6.9, 33.42], [-8.28, -5.24, 33.4], [-3.57, -6.07, 32.31], [-7.18, -6.04, 30.97], [-4.7, -5.25, 29.99], [-6.93, -3.52, 29.98], [-2.23, -4.41, 28.85], [-8.5, -7.76, 41.43], [-8.72, -10.24, 40.29], [-3.79, -8.62, 40.29], [-6.26, -9.43, 39.34], [-2.67, -9.43, 37.99], [-10.07, -11.95, 36.9], [-5.14, -10.26, 36.9], [-4.92, -7.75, 35.78], [-8.51, -7.75, 34.53], [-8.74, -10.27, 33.42], [-3.78, -8.58, 33.41], [-6.26, -9.42, 32.38], [-2.65, -9.41, 30.98], [-7.37, -8.59, 30.1], [-2.44, -6.88, 30.0], [-4.97, -7.73, 28.94], [-4.01, -11.11, 41.43], [-0.64, -0.18, 40.29], [-6.49, -11.97, 40.29], [-8.95, -12.78, 39.34], [-5.36, -12.78, 37.99], [-2.0, -1.89, 36.9], [-4.24, -0.2, 36.9], [-7.61, -11.1, 35.78], [-4.02, -11.1, 34.53], [-0.66, -0.21, 33.42], [-6.48, -11.95, 33.42], [-8.95, -12.79, 32.36], [-5.36, -12.79, 30.97], [-10.07, -11.97, 30.06], [-5.1, -10.22, 30.12], [-7.58, -11.12, 29.07], [-3.12, -1.05, 41.43], [-3.33, -3.54, 40.29], [-5.59, -1.91, 40.29], [-0.87, -2.72, 39.34], [-4.47, -2.72, 37.99], [-4.69, -5.24, 36.9], [-6.94, -3.55, 36.9], [-6.71, -1.04, 35.78], [-3.12, -1.04, 34.53], [-3.35, -3.56, 33.41], [-5.59, -1.9, 33.41], [-0.88, -2.72, 32.3], [-4.46, -2.75, 30.96], [-1.99, -1.91, 29.99], [-4.24, -0.22, 30.06], [-6.7, -1.02, 28.89]], "relaxed_positions_A": [[-5.39, -9.37, 6.57], [-7.18, -8.76, 7.07], [-7.18, -7.0, 6.92], [-5.39, -11.18, 7.3], [-7.18, -10.96, 7.32], [-5.39, -12.98, 7.49], [-3.59, -5.58, 7.99], [-3.59, -3.71, 8.04], [-5.39, -5.37, 8.27], [-5.39, -3.44, 8.59], [-7.18, -8.9, 8.86], [-5.39, -11.03, 9.16], [-7.18, -10.8, 9.39], [-5.39, -1.74, 9.26], [-5.39, -13.3, 9.2], [-7.18, -6.23, 9.85], [-7.18, -12.75, 9.84], [-5.38, -5.73, 10.39], [-5.39, -3.9, 10.38], [-3.59, -8.19, 10.52], [-5.39, -7.82, 10.74], [-3.59, -10.0, 11.01], [-5.39, -2.21, 11.15], [-5.39, -0.31, 11.49], [-7.18, -2.04, 11.56], [-7.18, -0.08, 11.89], [-5.39, -5.74, 12.18], [-3.59, -7.94, 12.45], [-5.39, -7.56, 12.7], [-3.59, -11.87, 12.78], [-7.18, -10.04, 12.83], [-5.39, -3.01, 13.16], [-5.39, -9.52, 13.37], [-7.18, -2.49, 13.7], [-7.18, -0.66, 13.75], [-5.39, -4.96, 13.83], [-7.18, -4.59, 14.07], [-5.39, -6.79, 14.34], [-3.59, -12.45, 14.58], [-3.59, -10.48, 14.91], [-5.39, -12.22, 14.96], [-5.39, -10.25, 15.3], [-7.18, -2.5, 15.53], [-5.39, -4.69, 15.8], [-7.18, -4.32, 16.05], [-5.39, -8.63, 16.13], [-5.39, -6.8, 16.18], [-7.18, -13.18, 16.51], [-7.18, -6.27, 16.72], [-5.39, -12.66, 17.05], [-5.39, -10.83, 17.1], [-3.59, -1.72, 17.18], [-5.39, -1.35, 17.43], [-3.59, -3.54, 17.7], [-5.39, -9.21, 17.93], [-5.39, -7.24, 18.27], [-7.18, -8.97, 18.31], [-7.18, -7.01, 18.65], [-5.39, -12.67, 18.88], [-3.59, -1.45, 19.16], [-5.39, -1.08, 19.4], [-3.59, -5.39, 19.48], [-7.18, -3.55, 19.53], [-5.39, -9.94, 19.86], [-5.39, -3.03, 20.07], [-7.18, -9.42, 20.4], [-7.18, -7.58, 20.45], [-5.39, -11.89, 20.53], [-7.18, -11.52, 20.78], [-5.39, -0.31, 21.04], [-3.59, -5.97, 21.34], [-3.59, -4.0, 21.67], [-5.39, -5.73, 21.74], [-5.39, -3.83, 22.08], [-7.18, -9.44, 22.22], [-5.39, -11.64, 22.49], [-7.18, -11.25, 22.71], [-5.39, -2.15, 22.85], [-5.39, -0.32, 22.84], [-7.19, -6.7, 23.4], [-7.18, -13.23, 23.38], [-5.39, -6.16, 24.03], [-5.39, -4.3, 23.96], [-3.6, -8.65, 23.86], [-5.39, -8.4, 24.1], [-3.59, -10.56, 24.37], [-5.39, -2.62, 24.64], [-5.39, -0.69, 24.95], [-7.18, -2.35, 25.2], [-7.18, -0.47, 25.24], [-5.39, -6.44, 25.76], [-3.6, -8.49, 25.89], [-5.39, -8.25, 25.97], [-3.59, -12.48, 26.33], [-7.18, -10.71, 26.15], [-5.39, -10.11, 26.6], [-8.98, -9.37, 6.57], [-3.59, -8.76, 7.07], [-3.59, -7.0, 6.92], [-8.98, -11.18, 7.3], [-3.59, -10.96, 7.32], [-8.98, -12.98, 7.49], [-7.18, -5.58, 7.99], [-7.18, -3.71, 8.04], [-1.8, -5.37, 8.27], [-1.8, -3.44, 8.59], [-3.59, -8.9, 8.86], [-8.98, -11.03, 9.16], [-3.59, -10.8, 9.39], [-1.8, -1.74, 9.26], [-8.98, -13.3, 9.2], [-3.59, -6.23, 9.85], [-3.59, -12.75, 9.84], [-1.79, -5.73, 10.39], [-1.8, -3.9, 10.38], [-7.18, -8.19, 10.52], [-8.98, -7.82, 10.74], [-7.18, -10.0, 11.01], [-1.8, -2.21, 11.15], [-1.8, -0.31, 11.49], [-3.59, -2.04, 11.56], [-3.59, -0.08, 11.89], [-1.8, -5.74, 12.18], [-7.18, -7.94, 12.45], [-8.98, -7.56, 12.7], [-7.18, -11.87, 12.78], [-3.59, -10.04, 12.83], [-1.8, -3.01, 13.16], [-8.98, -9.52, 13.37], [-3.59, -2.49, 13.7], [-3.59, -0.66, 13.75], [-1.8, -4.96, 13.83], [-3.59, -4.59, 14.07], [-8.98, -6.79, 14.34], [-7.18, -12.45, 14.58], [-7.18, -10.48, 14.91], [-8.98, -12.22, 14.96], [-8.98, -10.25, 15.3], [-3.59, -2.5, 15.53], [-1.8, -4.69, 15.8], [-3.59, -4.32, 16.05], [-8.98, -8.63, 16.13], [-8.98, -6.8, 16.18], [-3.59, -13.18, 16.51], [-3.59, -6.27, 16.72], [-8.98, -12.66, 17.05], [-8.98, -10.83, 17.1], [-7.18, -1.72, 17.18], [-1.8, -1.35, 17.43], [-7.18, -3.54, 17.7], [-8.98, -9.21, 17.93], [-8.98, -7.24, 18.27], [-3.59, -8.97, 18.31], [-3.59, -7.01, 18.65], [-8.98, -12.67, 18.88], [-7.18, -1.45, 19.16], [-1.8, -1.08, 19.4], [-7.18, -5.39, 19.48], [-3.59, -3.55, 19.53], [-8.98, -9.94, 19.86], [-1.8, -3.03, 20.07], [-3.59, -9.42, 20.4], [-3.59, -7.58, 20.45], [-8.98, -11.89, 20.53], [-3.59, -11.52, 20.78], [-1.79, -0.31, 21.04], [-7.18, -5.97, 21.34], [-7.18, -4.0, 21.67], [-1.8, -5.73, 21.74], [-1.8, -3.83, 22.09], [-3.6, -9.44, 22.23], [-8.98, -11.64, 22.49], [-3.59, -11.25, 22.71], [-1.8, -2.15, 22.85], [-1.8, -0.32, 22.84], [-3.59, -6.7, 23.4], [-3.59, -13.23, 23.39], [-1.8, -6.16, 24.04], [-1.8, -4.31, 23.97], [-7.18, -8.66, 23.85], [-8.98, -8.41, 24.09], [-7.19, -10.55, 24.36], [-1.8, -2.61, 24.64], [-1.8, -0.68, 24.96], [-3.59, -2.35, 25.19], [-3.59, -0.48, 25.24], [-1.8, -6.46, 25.77], [-7.19, -8.5, 25.91], [-8.98, -8.27, 25.95], [-7.19, -12.48, 26.29], [-3.6, -10.71, 26.16], [-9.0, -10.08, 26.61], [-5.78, -4.4, 41.45], [-6.0, -6.89, 40.31], [-8.26, -5.26, 40.31], [-3.54, -6.07, 39.36], [-7.13, -6.07, 38.01], [-7.35, -8.59, 36.92], [-2.42, -6.91, 36.92], [-2.2, -4.39, 35.8], [-5.79, -4.39, 34.55], [-6.02, -6.89, 33.45], [-8.26, -5.24, 33.44], [-3.54, -6.07, 32.35], [-7.14, -6.04, 30.97], [-4.64, -5.23, 30.06], [-6.92, -3.55, 30.05], [-2.19, -4.4, 28.87], [-8.48, -7.75, 41.45], [-8.69, -10.24, 40.31], [-3.77, -8.61, 40.31], [-6.23, -9.43, 39.36], [-2.65, -9.43, 38.01], [-10.05, -11.94, 36.92], [-5.12, -10.26, 36.92], [-4.89, -7.75, 35.8], [-8.48, -7.75, 34.55], [-8.72, -10.26, 33.46], [-3.76, -8.58, 33.45], [-6.24, -9.42, 32.42], [-2.63, -9.41, 30.99], [-7.34, -8.58, 30.13], [-2.42, -6.89, 30.04], [-4.93, -7.71, 28.99], [-3.99, -11.11, 41.45], [-0.61, -0.18, 40.31], [-6.46, -11.97, 40.31], [-8.92, -12.78, 39.36], [-5.34, -12.78, 38.01], [-1.97, -1.88, 36.92], [-4.22, -0.2, 36.92], [-7.58, -11.1, 35.8], [-3.99, -11.1, 34.55], [-0.63, -0.21, 33.45], [-6.45, -11.95, 33.46], [-8.92, -12.79, 32.4], [-5.32, -12.8, 30.98], [-10.03, -11.95, 30.1], [-5.09, -10.24, 30.15], [-7.55, -11.11, 29.13], [-3.09, -1.05, 41.45], [-3.31, -3.53, 40.31], [-5.56, -1.91, 40.31], [-0.85, -2.72, 39.36], [-4.44, -2.72, 38.01], [-4.66, -5.24, 36.92], [-6.91, -3.55, 36.92], [-6.68, -1.04, 35.8], [-3.1, -1.04, 34.55], [-3.32, -3.55, 33.44], [-5.55, -1.9, 33.45], [-0.85, -2.72, 32.34], [-4.43, -2.73, 30.97], [-1.96, -1.9, 30.04], [-4.23, -0.22, 30.11], [-6.66, -1.05, 28.93]], "largest_force_eV_per_A": 0.04}, "notes_on_the_results": {"warnings": ["Al₂TiO₅'s bare levels, and so the dipole, are those of its partly filled plane, and may be far from a real surface's. So may the line-up, where the crystals hardly bond."]}, "run_times": ["structure search with the learned potential PET-MAD and D3 (256 atoms): 862 s on 16 vCPUs (AMD EPYC).", "r²SCAN+rVV10 potentials and edges of a bulk crystal in our DFT code (16 atoms): 7 s on 16 vCPUs (AMD EPYC).", "HSE06 band edges of a bulk crystal in our DFT code (16 atoms): 11 s on 16 vCPUs (AMD EPYC).", "r²SCAN+rVV10 relaxation of a slab in our DFT code, 3 runs (64 to 256 atoms): 100 to 2,570 s each on 16 vCPUs (AMD EPYC, Intel Xeon).", "r²SCAN+rVV10 single point of a slab in our DFT code, 2 runs (192 to 256 atoms): 156 to 766 s each on 60 vCPUs (AMD EPYC, Intel Xeon).", "r²SCAN+rVV10 single point of a slab in our DFT code (64 atoms): 155 s on 16 vCPUs (Intel Xeon)."]}